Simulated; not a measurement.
{"property": "local vibrational modes of a defect", "host": "rutile SnO₂", "formula": "SnO2", "defect": "N on a site of O paired with N on a site of O", "symbol": "N_O–N_O", "charge": "-1", "space_group_of_the_host": "P4_2/mnm", "series": ["Local modes of N on a site of O paired with another defect, in rutile SnO₂", "Local modes of N_O–N_O in rutile SnO₂, by charge", "Local modes of N_O–N_O(-1) across hosts"], "method": "Every value is calculated by DFT, and not measured, in the plane-wave PAW program VASP 6.6.1, and is in the meta-GGA r²SCAN unless it's under another method's name. The cell has 72 sites, on the lattice of r²SCAN in our DFT code, with one mean-value k-point, a cutoff of 500 eV and the PAW files N_GW_new, O_GW_new and Sn_d. Its charge has a uniform background, and its forces no correction for that. Each run began with a rough one in PBEsol, from neutral atoms, whose mismatch in charge can set off a BRMIX warning there. The form and spin that it starts from were the lowest at this charge in HSE06, in a search of many sites, shapes and spins in our DFT code, on an earlier build, in which this charge is stable for some Fermi levels. That leaves out states whose carrier spreads into the host's bands. Such a search misses a lower form in about 4% of cases. r²SCAN relaxed that start, and moved each light atom (N#2 and N#1) by ±0.02 Å along three axes. The other force constants began as the perfect supercell's in r²SCAN, with guessed springs for new bonds. Those that a local mode needs were then calculated, by further moves along it, until at least 95% of it lay along calculated moves. That analysis is by our own code. To compare methods, the screened hybrid HSE06 and the GGAs PBEsol and RPBE were each set to relax the defect in that cell, and to move it there along the highest of those modes, up to three (only the highest of a degenerate set), allowing for a small change in their shape. All keep that one lattice. Each method's own would change its values. There is no dispersion term, spin–orbit coupling, temperature or zero-point expansion of the lattice.", "lab_check": "For modes of heavier atoms, r²SCAN passed a check against 45 measured lines in semiconductors, with none in an oxide. It found no mode for one. Its harmonic values of the rest were 2.0% off on average and 9% at worst, and its changes between defects in one host were 8% off, with the right sign in 269 of the 270 that were over 3%. HSE06 was about 2% off, and PBEsol and RPBE 3 to 4% too low. Over both H and heavier atoms, 45 isotope shifts were 4.6% off. Most of the measured lines were read in abstracts, reviews and tables, and no mode in a gap of the host's bands was among them.", "known_error": "In 95 defects in oxides, nitrides and other crystals with wide gaps, a cell of about twice this size changed local modes by 0.5% on average and 2.6% at most, but for one that relaxed otherwise. A 2×2×2 k-mesh changed those of about 120 defects by 0.2% on average and 3% at most. Harder PAW files at 950 eV changed 115 defects' modes by 0.5% on average and 7% at most. Moving every atom changed three defects' by at most 0.2%. A mode near a band's edge can count as local in one cell and not in another, and one can be missed if it's weakly localised, above all in a gap, or if it lies mostly on a displaced neighbour. Under 1,000 cm⁻¹ HSE06's values, which come from its forces, are now and then rough. ", "definitions": "A local mode here lies outside the perfect crystal's phonon bands (over 1% above their top, or in a gap and 2.5% clear of them), and has at least 30% of its kinetic energy on the light atoms and their neighbours. The defect's other atoms may have modes of their own, which are given apart, and only where they were calculated and lie over 2% above the bands. The point group is that of the atoms within about 3 Å of the defect, to 0.05 Å. Modes that it makes degenerate are given as one, at their mean, since the cell's shape and its k-points can split them, and can lower the point group too. Wavenumbers are harmonic unless they're called anharmonic, and are for each element's commonest isotope. Whether a mode shows in infrared absorption or Raman scattering isn't calculated. A light atom's force constants and own wavenumbers are with every other atom held, along its three principal axes, and aren't lines of a spectrum. Its quartiles are those of the wavenumbers among which its kinetic energy along that axis is shared once all atoms move. Inside the host's bands these are rough, since they rest mostly on the perfect crystal's force constants, and are no sharp lines. A small v is a vacancy.", "notes": ["The perfect host's force constants were calculated with the PAW file Sn_d_GW in place of Sn_d."], "structure_in_r²SCAN": {"shape": "One N lies on a 3-fold site of O, with 3 Sn at 2.07 to 2.10 Å and 1 O at 2.67 Å. One N lies on a 3-fold site of O, with 3 Sn at 2.03 to 2.05 Å. Those two atoms are 3.09 Å apart.", "point_group": "Cs, but within 0.15 Å of C2h", "atoms_Å": {"N#1": "0.000 0.000 0.000", "N#2": "1.626 -2.633 -0.001", "Sn#3": "3.187 -1.336 -0.001", "Sn#4": "0.844 -3.681 -1.584", "Sn#5": "0.845 -3.681 1.583", "Sn#6": "-1.535 -1.385 0.000", "Sn#7": "0.856 1.035 1.607", "Sn#8": "0.856 1.035 -1.609", "O#9": "-0.081 -4.695 0.000", "O#10": "1.750 2.021 -0.002"}, "largest_force_left_eV/Å": 0.008}, "electrons_in_r²SCAN": {"net_spin_μB": 1, "moments_in_the_atoms'_spheres_μB": {"N#1": 0.52, "N#2": 0.22}, "least_gap_within_one_spin_at_the_k_point_eV": 0.95, "energies_of_other_net_spins_above_it_unrelaxed_eV": {"3 μB": 2.15}}, "top_of_the_host's_phonon_bands_in_r²SCAN": "774 cm⁻¹, from the force constants of a perfect cell of 120 sites. Those lack the long-range field of the longest longitudinal optical waves, which may lie higher, or in a gap. Without that field a gap among the optical bands can also close, and a mode in it then isn't listed.", "local_modes": [{"r²SCAN_wavenumber_cm⁻¹": 838, "degeneracy": 1, "lies": "8% above the host's phonon bands", "motion": "It mainly stretches Sn#3–N#2.", "shares_of_its_kinetic_energy": {"N#2": 0.8, "O#9": 0.1}, "moves_for_a_longest_of_1": {"N#1": "-0.05 -0.05 0.00", "N#2": "-0.72 -0.70 0.00", "Sn#3": "0.04 0.03 0.00", "O#9": "0.22 0.24 0.00"}, "changes_of_bonds_with_those_moves": {"N#2–Sn#3": 1.05, "N#2–Sn#4": -0.65, "N#2–Sn#5": -0.65}, "direction_of_N#2's_move": "90° from the c axis", "isotopes_in_r²SCAN": [{"change": "¹⁵N in place of ¹⁴N at N#2 and N#1", "wavenumber_cm⁻¹": 816, "shift_cm⁻¹": -22.0}, {"change": "¹⁸O in place of ¹⁶O at O#9", "wavenumber_cm⁻¹": 834, "shift_cm⁻¹": -3.9}], "by_method_cm⁻¹": {"r²SCAN": 838, "HSE06": 869, "PBEsol": 788, "RPBE": 796}, "methods'_range_as_%_of_their_mean": 9.9}, {"r²SCAN_wavenumber_cm⁻¹": 795, "degeneracy": 1, "lies": "3% above the host's phonon bands, but so near them that the longest longitudinal optical waves, which the cell lacks, may reach it", "motion": "It mainly stretches Sn#6–N#1.", "shares_of_its_kinetic_energy": {"N#1": 0.67, "O#10": 0.14}, "moves_for_a_longest_of_1": {"N#1": "0.72 0.70 0.00", "O#10": "-0.29 -0.31 0.00"}, "changes_of_bonds_with_those_moves": {"N#1–Sn#6": 1.05, "N#1–Sn#7": -0.66, "N#1–Sn#8": -0.66}, "direction_of_N#1's_move": "90° from the c axis", "isotopes_in_r²SCAN": [{"change": "¹⁵N in place of ¹⁴N at N#2 and N#1", "no_value": "It then mixes with other modes, or no longer counts as local."}, {"change": "¹⁸O in place of ¹⁶O at O#10", "wavenumber_cm⁻¹": 790, "shift_cm⁻¹": -5.0}], "by_method_cm⁻¹": {"r²SCAN": 795, "HSE06": 778, "PBEsol": 782, "RPBE": 791}, "methods'_range_as_%_of_their_mean": 2.2}], "light_atoms_in_r²SCAN": [{"atom": "N#2", "neighbours_Å": {"Sn#3": 2.029, "Sn#4": 2.053, "Sn#5": 2.054}, "principal_axes": [{"axis": "0.71 0.70 0.00", "force_constant_eV/Å²": 32.4, "own_wavenumber_cm⁻¹": 794, "quartiles_cm⁻¹": [840, 840, 840]}, {"axis": "0.00 0.00 1.00", "force_constant_eV/Å²": 21.2, "own_wavenumber_cm⁻¹": 641, "quartiles_cm⁻¹": [620, 680, 680]}, {"axis": "-0.70 0.71 0.00", "force_constant_eV/Å²": 4.11, "own_wavenumber_cm⁻¹": 283, "quartiles_cm⁻¹": [220, 260, 310]}]}, {"atom": "N#1", "neighbours_Å": {"Sn#6": 2.068, "Sn#7": 2.095, "Sn#8": 2.096}, "principal_axes": [{"axis": "0.71 0.70 0.00", "force_constant_eV/Å²": 28.5, "own_wavenumber_cm⁻¹": 744, "quartiles_cm⁻¹": [720, 800, 800]}, {"axis": "0.00 0.00 1.00", "force_constant_eV/Å²": 17.8, "own_wavenumber_cm⁻¹": 588, "quartiles_cm⁻¹": [590, 590, 620]}, {"axis": "-0.70 0.71 0.00", "force_constant_eV/Å²": 4.53, "own_wavenumber_cm⁻¹": 296, "quartiles_cm⁻¹": [240, 300, 320]}]}], "bonds_by_method_Å": {"mean from N#2 to Sn#3, Sn#4 and Sn#5": {"r²SCAN": 2.045, "HSE06": 2.016, "PBEsol": 2.067, "RPBE": 2.071}, "mean from N#1 to Sn#6, Sn#7 and Sn#8": {"r²SCAN": 2.086, "HSE06": 2.106, "PBEsol": 2.067, "RPBE": 2.071}}, "host_crystal": {"primitive_cell_Å": ["0.0000 0.0000 3.2007", "4.7596 0.0000 0.0000", "0.0000 4.7596 0.0000"], "supercell_matrices": {"72 sites": [[-3, 0, 0], [1, -2, 0], [0, 1, 2]]}}, "run_times": ["r²SCAN relaxation, force constants and local modes, in VASP, in the small cell (72 atoms): 5,913 s on 16 vCPUs (AMD EPYC).", "HSE06 relaxation and displacements, in VASP, in the small cell (72 atoms): 4,454 s on 32 vCPUs (AMD EPYC).", "PBEsol relaxation and displacements, in VASP, in the small cell (72 atoms): 1,177 s on 16 vCPUs (AMD EPYC).", "RPBE relaxation and displacements, in VASP, in the small cell (72 atoms): 761 s on 16 vCPUs (AMD EPYC).", "r²SCAN single point at another spin, in VASP, in the small cell (72 atoms): 235 s on 16 vCPUs (AMD EPYC)."]}